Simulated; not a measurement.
{"subject": "A substitution in water: the Ge–O bond of GeH₃–OH, attacked in water by H₃O⁺ (hydrolysis), with 3 further water molecules", "context": "The molecule can be a dissolved product of etching. The etchant is met in acid baths. Clusters and etchants are crossed systematically, so this needn't be a workable etch, and one step's rate isn't a film's etch rate.", "cluster_smiles": "[GeH3:1][OH:2]", "etchant_smiles": "[OH3+:3]", "numbered_atoms": "1 is the centre, 2 leaves it, and 3 or an atom like it attacks. Protons on N, O, S and halogens are free to move, so the names are of the starting forms.", "total_charge": 1, "method": {"search": "A learned potential (OrbMol-v2), with a correction for the solvent that we fitted to DFT, searched at random for the complexes, intermediates and saddles, with protons passing directly or by way of the other molecules. It kept only paths on which the named etchant breaks the named bond, though a water may bind the centre too, and which leave the cluster's other bonds whole. So an attack by another of the molecules, on another bond or on a capping group may be faster. Most of that search ran on a quicker network that we taught to copy the potential, which then refined the lowest. All structures are closed shells, so no path by way of radicals, or of the solid's own electrons and holes, was searched.", "structures_and_vibrations": "B3LYP-D4 in PySCF, in a C-PCM continuum of water with SMD's radii (but at least 2 Å for metals), then converged the lowest candidates, followed each saddle downhill to both its ends by relaxations in short steps, and gave the vibrations, by differences of its forces. Its basis is def2-SVP on H to F, and def2-TZVP on heavier atoms without the main groups' f functions, with diffuse functions on N, chalcogens and halogens. Every structure, vibration and energy here is from DFT or beyond. ", "energies": "Final energies are single points by PySCF, in the def2-TZVPD basis with density fitting, in SMD's continuum of water at 25 °C, with SMD18's radii for Br and I and at least 2 Å for each metal. Elements past Kr have def2's scalar-relativistic core potentials, and there is no other relativity, no spin–orbit coupling and no counterpoise correction. The second continuum is C-PCM, with 1.2 times the van der Waals radii (1.32 Å for H, and at least 2.4 Å for metals) and no surface tensions. The values in a vacuum are on the same structures. There most ions with two or more negative charges don't bind their last electrons, which only the basis holds in. CCSD(T) is a composite estimate of its basis limit in a vacuum, with ωB97M-V's solvation energy added: Hartree–Fock in quadruple zeta, MP2's correlation extrapolated from triple and quadruple zeta (both by PySCF), and Psi4's DLPNO-CCSD(T) less its local MP2 in triple zeta, with its normal cut-offs, but for a tight one on pairs and looser ones on triples. The bases are jun-cc-pV(n+d)Z for H, B to F and Al to Cl, cc-pwCVnZ for the d block, and aug-cc-pwCVnZ less its highest diffuse shell for the heavier p block, with core potentials from Cu on. The d block's outer cores and the heavier p block's d shells are correlated, and other cores are frozen. On 14 small reactions of ours, the local approximation was 0.014 eV (0.6% of their mean size) from canonical CCSD(T) on average, and at most 0.04 eV (3%), and bound every complex a little too weakly.", "charges_and_bond_orders": "Charges, Wiberg's bond orders (both in intrinsic atomic orbitals) and frontier levels are ωB97M-V's in SMD. Atoms are numbered by their lines in that point's own structure, and angles are in degrees.", "free_energies": "A free energy adds to each method's energy the zero-point and thermal terms of a rigid rotor and harmonic oscillator, with Grimme's free-rotor entropy for soft modes, at 1 mol/L. Each state is the lowest arrangement that was found for it, with no symmetry number or entropy of conformers, so values are for one bond. Changes of conformer and of hydrogen bonds, the moves of protons away from an intermediate's centre or within the reactants' and products' complexes, and a metal's uptake of water are all taken to be fast.", "barriers_and_rates": "The barrier is the largest rise in free energy along the path, from the separate reactants, their complex, or any intermediate that is reached before that rise's top. B3LYP-D4, with estimated thermal terms, judges which minima off the path are so reached. But where such a minimum seemed deep enough to raise the barrier, and its way in lay within about 30 kJ/mol of that top, ωB97M-V at 25 °C settles it for all methods. Every method's barrier is along the path that is lowest by ωB97M-V, which needn't be its own lowest. Rates are Eyring's, with no tunnelling or recrossing. The continuum is that of pure water at 25 °C at every temperature, which is a rough stand-in for a hot or concentrated bath, and its own entropy is counted in the energy. Bringing molecules together costs a gas's entropy here, so a barrier from the separate reactants probably grows too fast with temperature, by roughly 15 kJ/mol in 100 K, and these rates give no reliable activation energy."}, "known_errors": "These calculations missed their check against measurements, in every method. On 31 measured rates of molecules in water, ωB97M-V's barriers are 13 kJ/mol (17%) off on average, which is over a hundredfold in rate. It orders 49 of 53 clearly different pairs of molecules' rates rightly, but its differences are about as far off as the measured ones are large. Against 19 etch rates of Si, Ge and their compounds, each taken as one site's barrier, it's 27 kJ/mol (30%) off, and orders only 16 of 21 clear pairs rightly, so it doesn't predict selectivities. Its 22 activation energies are 30 kJ/mol (51%) too low on average. No molecule tested an oxidation, fluoride's attack on Si, or any bond of Si or Ge but Si–O, and nothing tested HfO₂, ZrO₂, a low-k film or any III–V compound but AlN. Water's own path also runs in such a bath, so a barrier above water's doesn't mean that this etchant slows the step. In our own tests, three new searches in place of the one, with an earlier and less thorough way of following them up, moved 102 barriers by 4 kJ/mol (6%) on average, 13 of them by over 10, and by at most 26. Converging and vibrating the structures again in a triple-zeta basis on every atom moved 21 smaller cases' barriers by 1.2 kJ/mol (1.4%) on average, and by at most 4. The forces leave out the grid's response. Adding it, on a finer grid, moved 34 structures' free energies by 0.3 kJ/mol on average (0.4% of a typical barrier), and by at most 3.", "separate_reactants": {"about": "The zero of every level is the cluster alone at 1 mol/L, and the etchant together with its waters at 1 mol/L, each in the continuum.", "cluster": {"centre": "Ge2", "centre's_charge": 0.84, "centre's_neighbours": [{"atoms": "Ge2–O1", "group": "OH, which leaves", "length_ang": 1.828, "bond_order": 0.74, "charge": -0.9, "hydrogen_bonds_accepted": 0}, {"atoms": "Ge2–H4", "group": "H", "length_ang": 1.539, "bond_order": 0.93, "charge": -0.12, "angle_from_the_leaving_atom": 108}, {"atoms": "Ge2–H5", "group": "H", "length_ang": 1.533, "bond_order": 0.95, "charge": -0.1, "angle_from_the_leaving_atom": 103}, {"atoms": "Ge2–H6", "group": "H", "length_ang": 1.539, "bond_order": 0.93, "charge": -0.12, "angle_from_the_leaving_atom": 108}], "highest_filled_eV": -10.679, "lowest_empty_eV": 1.198}, "etchant_with_its_waters": {"molecules": "H₃O⁺ + 3 H₂O", "highest_filled_eV": -12.24, "imaginary_modes_counted_as_real_per_cm": ["30i"]}}, "mechanism": "associative: the centre takes a new group, and the bond breaks afterwards", "lowest_path_found": [{"point": "the reactants' complex", "molecules": "GeH₅O⁺ + 4 H₂O", "free_energy_at_25_C_kJ_per_mol": {"ωB97M-V": 20.9, "PBE0-D3(BJ)": 17.0, "r²SCAN-D4": 18.7, "LC-ωPBE-D3(BJ)": 22.3, "CCSD(T)": 21.6, "ωB97M-V in C-PCM": 20.9}, "energy_without_thermal_terms_by_ωB97M-V_kJ_per_mol": -34.0, "centre": "Ge1", "centre's_charge": 0.84, "centre's_neighbours": [{"atoms": "Ge1–O2", "group": "OH₂, which leaves", "length_ang": 1.893, "bond_order": 0.6, "charge": -0.7, "hydrogen_bonds_accepted": 0}, {"atoms": "Ge1–H7", "group": "H", "length_ang": 1.526, "bond_order": 0.96, "charge": -0.07, "angle_from_the_leaving_atom": 102}, {"atoms": "Ge1–H8", "group": "H", "length_ang": 1.527, "bond_order": 0.96, "charge": -0.07, "angle_from_the_leaving_atom": 102}, {"atoms": "Ge1–H9", "group": "H", "length_ang": 1.53, "bond_order": 0.95, "charge": -0.09, "angle_from_the_leaving_atom": 105}], "imaginary_modes_counted_as_real_per_cm": ["16i"]}, {"point": "saddle 1", "what": "Between the two ends of its descents, Ge1–O5 forms and H18 moves from O6 to O2.", "unstable_mode_per_cm": "300i", "that_mode_mostly_changes": ["O2–H18", "O6–H18"], "free_energy_at_25_C_kJ_per_mol": {"ωB97M-V": 31.4, "PBE0-D3(BJ)": 29.4, "r²SCAN-D4": 26.7, "LC-ωPBE-D3(BJ)": 33.6, "CCSD(T)": 35.9, "ωB97M-V in C-PCM": 30.4}, "energy_without_thermal_terms_by_ωB97M-V_kJ_per_mol": -15.1, "centre": "Ge1", "centre's_charge": 0.8, "centre's_neighbours": [{"atoms": "Ge1–O2", "group": "OH, which leaves", "length_ang": 1.93, "bond_order": 0.55, "charge": -0.75, "hydrogen_bonds_accepted": 2}, {"atoms": "Ge1–O5", "group": "OH₂", "length_ang": 2.532, "bond_order": 0.16, "charge": -0.74, "hydrogen_bonds_accepted": 0, "angle_from_the_leaving_atom": 179}, {"atoms": "Ge1–H7", "group": "H", "length_ang": 1.527, "bond_order": 0.95, "charge": -0.09, "angle_from_the_leaving_atom": 101}, {"atoms": "Ge1–H8", "group": "H", "length_ang": 1.524, "bond_order": 0.95, "charge": -0.09, "angle_from_the_leaving_atom": 96}, {"atoms": "Ge1–H9", "group": "H", "length_ang": 1.526, "bond_order": 0.95, "charge": -0.09, "angle_from_the_leaving_atom": 100}], "other_changing_bonds": [{"atoms": "O2–H18", "length_ang": 1.286, "bond_order": 0.35}, {"atoms": "O6–H18", "length_ang": 1.142, "bond_order": 0.48}], "other_imaginary_modes_counted_as_real_per_cm": ["2i"]}, {"point": "intermediate 1", "what": "an adduct", "molecules": "GeH₇O₂⁺ + 3 H₂O", "free_energy_at_25_C_kJ_per_mol": {"ωB97M-V": 23.3, "PBE0-D3(BJ)": 26.6, "r²SCAN-D4": 25.4, "LC-ωPBE-D3(BJ)": 29.8, "CCSD(T)": 28.2, "ωB97M-V in C-PCM": 19.1}, "energy_without_thermal_terms_by_ωB97M-V_kJ_per_mol": -39.9, "centre": "Ge1", "centre's_charge": 0.79, "centre's_neighbours": [{"atoms": "Ge1–O2", "group": "OH₂, which leaves", "length_ang": 2.138, "bond_order": 0.35, "charge": -0.7, "hydrogen_bonds_accepted": 0}, {"atoms": "Ge1–O3", "group": "OH₂", "length_ang": 2.14, "bond_order": 0.35, "charge": -0.7, "hydrogen_bonds_accepted": 0, "angle_from_the_leaving_atom": 174}, {"atoms": "Ge1–H7", "group": "H", "length_ang": 1.524, "bond_order": 0.94, "charge": -0.09, "angle_from_the_leaving_atom": 91}, {"atoms": "Ge1–H8", "group": "H", "length_ang": 1.522, "bond_order": 0.96, "charge": -0.07, "angle_from_the_leaving_atom": 92}, {"atoms": "Ge1–H9", "group": "H", "length_ang": 1.521, "bond_order": 0.95, "charge": -0.09, "angle_from_the_leaving_atom": 87}], "imaginary_modes_counted_as_real_per_cm": ["79i"]}, {"point": "saddle 2", "what": "Between the two ends of its descents, Ge1–O2 breaks and H15 moves from O4 to O6.", "unstable_mode_per_cm": "279i", "that_mode_mostly_changes": ["O4–H15", "O6–H15"], "free_energy_at_25_C_kJ_per_mol": {"ωB97M-V": 34.2, "PBE0-D3(BJ)": 32.1, "r²SCAN-D4": 29.4, "LC-ωPBE-D3(BJ)": 36.2, "CCSD(T)": 38.8, "ωB97M-V in C-PCM": 33.4}, "energy_without_thermal_terms_by_ωB97M-V_kJ_per_mol": -15.2, "centre": "Ge1", "centre's_charge": 0.8, "centre's_neighbours": [{"atoms": "Ge1–O2", "group": "OH₂, which leaves", "length_ang": 2.535, "bond_order": 0.16, "charge": -0.74, "hydrogen_bonds_accepted": 0}, {"atoms": "Ge1–O4", "group": "OH", "length_ang": 1.93, "bond_order": 0.55, "charge": -0.75, "hydrogen_bonds_accepted": 2, "angle_from_the_leaving_atom": 179}, {"atoms": "Ge1–H7", "group": "H", "length_ang": 1.524, "bond_order": 0.95, "charge": -0.09, "angle_from_the_leaving_atom": 83}, {"atoms": "Ge1–H8", "group": "H", "length_ang": 1.526, "bond_order": 0.95, "charge": -0.09, "angle_from_the_leaving_atom": 80}, {"atoms": "Ge1–H9", "group": "H", "length_ang": 1.527, "bond_order": 0.95, "charge": -0.09, "angle_from_the_leaving_atom": 80}], "other_changing_bonds": [{"atoms": "O4–H15", "length_ang": 1.289, "bond_order": 0.35}, {"atoms": "O6–H15", "length_ang": 1.14, "bond_order": 0.49}]}, {"point": "the products' complex", "molecules": "GeH₅O⁺ + 4 H₂O", "free_energy_at_25_C_kJ_per_mol": {"ωB97M-V": 21.3, "PBE0-D3(BJ)": 17.3, "r²SCAN-D4": 19.1, "LC-ωPBE-D3(BJ)": 22.6, "CCSD(T)": 21.8, "ωB97M-V in C-PCM": 20.2}, "energy_without_thermal_terms_by_ωB97M-V_kJ_per_mol": -33.2, "centre": "Ge1", "centre's_charge": 0.84, "centre's_neighbours": [{"atoms": "Ge1–O2", "group": "OH₂, which leaves", "length_ang": 5.065, "bond_order": 0, "charge": -0.78, "hydrogen_bonds_accepted": 1}, {"atoms": "Ge1–O5", "group": "OH₂", "length_ang": 1.891, "bond_order": 0.6, "charge": -0.7, "hydrogen_bonds_accepted": 0}, {"atoms": "Ge1–H7", "group": "H", "length_ang": 1.53, "bond_order": 0.95, "charge": -0.09}, {"atoms": "Ge1–H8", "group": "H", "length_ang": 1.527, "bond_order": 0.96, "charge": -0.07}, {"atoms": "Ge1–H9", "group": "H", "length_ang": 1.527, "bond_order": 0.96, "charge": -0.07}]}], "barrier": {"at_25_C_kJ_per_mol": {"ωB97M-V": 34.2, "PBE0-D3(BJ)": 32.1, "r²SCAN-D4": 29.4, "LC-ωPBE-D3(BJ)": 36.2, "CCSD(T)": 38.8, "ωB97M-V in C-PCM": 33.4}, "range_over_the_methods_kJ_per_mol": 9.4, "that_range_as_percent_of_ωB97M-V's_barrier": 27, "by_ωB97M-V_it_runs": "from the separate reactants to saddle 2", "its_parts_by_ωB97M-V_kJ_per_mol": {"energy_in_a_vacuum": -38.0, "the_continuum": 22.8, "zero_point_energy": 2.9, "thermal_enthalpy": -1.7, "minus_T_times_entropy": 48.2}, "the_same_rise_by_the_structures'_B3LYP-D4_kJ_per_mol": 30.8}, "rates": [{"celsius": 25, "barrier_by_ωB97M-V_kJ_per_mol": 34.2, "log10_of_the_rate_per_second_with_1_mol_per_L_of_etchant": {"ωB97M-V": 6.8, "PBE0-D3(BJ)": 7.2, "r²SCAN-D4": 7.6, "LC-ωPBE-D3(BJ)": 6.5, "CCSD(T)": 6.0, "ωB97M-V in C-PCM": 6.9}, "log10_of_the_dilute_rate_constant_from_the_separate_reactants_by_ωB97M-V_L_per_mol_s": 6.8}, {"celsius": 80, "barrier_by_ωB97M-V_kJ_per_mol": 43.1, "log10_of_the_rate_per_second_with_1_mol_per_L_of_etchant": {"ωB97M-V": 6.5, "PBE0-D3(BJ)": 6.8, "r²SCAN-D4": 7.2, "LC-ωPBE-D3(BJ)": 6.2, "CCSD(T)": 5.8, "ωB97M-V in C-PCM": 6.6}}, {"celsius": 160, "barrier_by_ωB97M-V_kJ_per_mol": 55.8, "log10_of_the_rate_per_second_with_1_mol_per_L_of_etchant": {"ωB97M-V": 6.2, "PBE0-D3(BJ)": 6.5, "r²SCAN-D4": 6.8, "LC-ωPBE-D3(BJ)": 6.0, "CCSD(T)": 5.7, "ωB97M-V in C-PCM": 6.3}}], "starts_in_the_search": 10160, "series": ["Ge–OH, with H or SiH₃ on the centre, in which what changes is the number of SiH₃ groups on the centre", "Ge–OH, with H or GeH₃ on the centre, in which what changes is the number of GeH₃ groups on the centre", "GeH₃–OH with each etchant"], "structures_ang": {"the separate cluster": ["O -0.482 -0.169 1.288", "Ge -0.008 0.137 -0.451", "H 0.224 -0.626 1.773", "H 1.264 1.003 -0.460", "H -1.227 0.875 -1.015", "H 0.228 -1.221 -1.135"], "the reactants' complex": ["Ge 0.710 2.399 -0.170", "O -0.244 1.170 -1.249", "O -2.398 0.392 -0.175", "O -1.478 -1.500 1.498", "O 1.036 -0.987 -1.708", "O 1.248 -1.669 0.932", "H -0.325 3.500 0.047", "H 1.886 2.771 -1.069", "H 1.090 1.615 1.088", "H -1.149 0.855 -0.841", "H 1.763 -0.999 1.411", "H -3.006 -0.032 -0.800", "H 0.293 0.319 -1.483", "H -1.586 -1.270 2.433", "H -2.111 -0.326 0.456", "H 1.215 -1.306 -0.788", "H 1.906 -0.847 -2.113", "H -0.505 -1.567 1.359", "H 1.656 -2.517 1.171"], "saddle 1": ["Ge 1.502 -0.604 -0.820", "O 0.470 0.944 -0.304", "O -0.381 0.714 2.375", "O -2.915 0.735 1.390", "O 2.853 -2.648 -1.458", "O -1.871 1.062 -0.932", "H 1.714 -0.334 -2.307", "H 0.456 -1.643 -0.433", "H 2.705 -0.428 0.101", "H 0.035 0.861 1.496", "H -0.105 1.468 2.917", "H -3.425 1.500 1.698", "H 0.911 1.786 -0.503", "H -2.102 0.319 -1.515", "H -2.058 0.762 1.893", "H 2.415 -3.159 -2.158", "H 2.925 -3.269 -0.715", "H -0.758 1.005 -0.682", "H -2.374 0.930 -0.045"], "intermediate 1": ["Ge 0.814 -0.343 1.370", "O -0.855 -1.510 2.022", "O 2.351 0.989 0.705", "O -0.976 0.273 -1.815", "O -2.572 -1.073 0.078", "O 1.187 2.028 -1.415", "H 0.981 -1.211 0.129", "H 1.599 -0.688 2.628", "H -0.125 0.854 1.354", "H -0.674 -2.462 2.098", "H 3.189 0.550 0.482", "H -1.575 -1.408 1.323", "H 2.015 1.417 -0.144", "H -1.563 0.659 -2.486", "H -0.561 -0.481 -2.265", "H -2.053 -0.557 -0.582", "H -3.302 -0.491 0.341", "H 0.422 1.429 -1.583", "H 1.698 2.025 -2.239"], "saddle 2": ["Ge -0.197 1.150 -1.346", "O -1.928 2.551 -2.557", "O 0.138 -2.566 0.006", "O 1.096 0.055 -0.423", "O 0.206 -1.962 2.654", "O 1.302 0.259 1.987", "H -1.350 0.899 -0.382", "H -0.226 0.435 -2.694", "H 0.482 2.516 -1.294", "H -2.334 3.201 -1.961", "H 0.462 -1.679 -0.267", "H -0.746 -2.643 -0.387", "H -2.670 2.004 -2.860", "H 1.976 0.058 -0.836", "H 1.219 0.208 0.851", "H 0.801 -2.569 3.122", "H 0.127 -2.321 1.731", "H 0.770 1.008 2.309", "H 0.872 -0.604 2.346"], "the products' complex": ["Ge 0.324 2.271 1.347", "O 0.962 -2.440 -0.399", "O -1.677 0.503 -1.285", "O 2.266 -0.119 -0.767", "O 0.454 1.607 -0.419", "O -1.618 -1.695 0.342", "H -0.027 1.058 2.210", "H 1.722 2.840 1.578", "H -0.792 3.305 1.217", "H 1.342 -2.996 0.299", "H -2.471 1.038 -1.128", "H 0.050 -2.228 -0.091", "H -1.770 -0.293 -0.705", "H 2.601 -0.114 -1.678", "H 1.825 -1.006 -0.646", "H 1.213 0.910 -0.578", "H -0.421 1.196 -0.781", "H -2.291 -2.382 0.205", "H -1.694 -1.453 1.280"]}, "run_times": ["search by a learned potential (OrbMol-v2) plus a model of solvation, 2 runs (13 to 19 atoms): 310 to 1,766 s each on 16 vCPUs (AMD EPYC).", "convergence of saddles, with the descents to their ends, by B3LYP-D4 in C-PCM water, in PySCF, 2 runs (19 atoms): 342 to 474 s each on 4 vCPUs (AMD EPYC).", "relaxation of the lowest candidates by B3LYP-D4 in C-PCM water, in PySCF, 7 runs (3 to 19 atoms): 17 to 299 s each on 4 vCPUs (AMD EPYC).", "vibrations by B3LYP-D4 in C-PCM water, in PySCF, 5 runs (19 atoms): 190 to 288 s each on 16 vCPUs (AMD EPYC, Intel Xeon).", "search by a learned potential (OrbMol-v2) plus a model of solvation, 2 runs (3 to 6 atoms): 10 to 14 s each on 4 vCPUs (AMD EPYC).", "vibrations by B3LYP-D4 in C-PCM water, in PySCF, 3 runs (3 to 13 atoms): 7 to 149 s each on 4 vCPUs (AMD EPYC, Intel Xeon).", "def2-TZVPD single points in PySCF, in four functionals in SMD water, and in ωB97M-V also in C-PCM and a vacuum, 8 runs (3 to 19 atoms): 18 to 417 s each on 4 vCPUs (AMD EPYC)."]}